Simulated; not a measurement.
{"property": "nucleation of a metal on a surface: a small cluster, flat against heaped", "metal": "Mn", "atoms": 4, "substrate": "bare TiN(111), ending in Ti", "series": ["Mn clusters on bare TiN(111), ending in Ti, by the number of atoms", "Clusters of 4 atoms on bare TiN(111), ending in Ti, by the metal", "Clusters of 4 Mn atoms, by the substrate"], "slab": "The slab was cut from the bulk crystal, with 7 atomic layers, of which 4 are Ti. The lowest 3 are held at the bulk's places. A held layer of O covers its back. Its cell has 96 atoms. This slab's lowest state is magnetic in r²SCAN+rVV10, and more weakly so in RPBE, which wasn't checked against a measurement.", "method": "Plane-wave PAW DFT, with a dipole correction, a 3×3 k-mesh and 0.15 eV of Gaussian smearing, from which the energies are extrapolated to none. PBEsol (cutoff 510 eV) chose the structures. r²SCAN+rVV10 (570 eV) and RPBE (510 eV) relaxed those again wherever they give a value, with no wider search. All are on r²SCAN+rVV10's lattice. In the DFT code each final energy had a search for lower electronic states with collinear spins, which doesn't try every magnetic order. There is no spin–orbit, zero-point or thermal term, and no vibrations were calculated. The free atom is in each method's lowest state, which needn't be the real atom's.", "search": "The learned potentials PET-MAD-S v1.6.0 and PET-OMat-S v1.0.0 (with D3) and a third one relaxed 490 random, grown and altered starts, and any that split or came within 4.3 Å of its periodic image was dropped. PBEsol at 450 eV on a 2×2 k-mesh shifted off Γ began to relax 19 of their low structures, and went on with 8, of which 3 had the full settings. A potential also chose some of the relaxations' steps, but every structure here ends on DFT's own forces (at most 0.06 eV/Å, or 0.08 in the other relaxed methods).", "definitions": "A cluster is heaped if an atom sits on top of others, or stands over 1.2 Å above one and clearly further from the slab, so an upright one counts. Any other is called flat, and can be tilted, puckered or even three-dimensional. Either may be a saddle. One under which a bond of the slab has parted counts apart, as reacted. Reactions, alloying and defects weren't searched for. But for their difference, the energies are of the lower of flat and heaped, and a positive binding is a gain.", "known_errors": "This method missed our own marks against measurements. In r²SCAN+rVV10, dimers' binding on metals had a median error of 47% (0.09 eV; always guessing the measured median gives 34%), too strong in 6 of 14, with the right sign in 10 of 11 changes over 0.1 eV. Lone atoms' binding, nearly all on metals, had a median error of 26% (0.53 eV; always guessing the measured median gives 15%), too strong in 21 of 26, with the right sign in 48 of 62 changes over 0.1 eV. Whether the flat cluster of six is the lower gave the observed wetting in 50 of 59 pairs, and wrongly said 'wets' in 9 and 'does not wet' in 0, while guessing that metals alone are wetted gets 50. No nitride, silica or passivated face was among these. A search of twice the effort from another seed, on 25 random pairs of this sort, ended over 0.1 eV lower for 8 of 129 structures and as much higher for 1 (by at most 1.2 eV, or 11% of that one's binding against free atoms). It found 6 forms that the first hadn't, and missed 3. With a denser mesh (and a metal one layer thicker) or a wider sheet, the binding per atom of 12 clusters of four against free atoms moved by at most 0.09 eV (2%). Heaped less flat moved by at most 0.11 eV (10% of its mean size), but for one case whose new search missed the lowest heap, by 2.0 eV.", "doubts": ["Some of these results are doubtful; see the notes after them."], "energies_eV": {"heaped less flat, for the whole cluster (positive if flat is lower)": {"PBEsol": 1.33, "r²SCAN+rVV10": 1.46, "RPBE": 1.2}, "binding per atom, against lone adatoms": {"PBEsol": 0.36, "r²SCAN+rVV10": 0.31, "RPBE": 0.24}, "binding of the last atom, against a lone adatom": {"PBEsol": 0.36, "r²SCAN+rVV10": 0.38, "RPBE": 0.23}, "binding per atom, against free atoms": {"PBEsol": 3.82, "r²SCAN+rVV10": 3.36, "RPBE": 2.96}, "binding against two clusters, of 2 and 2 atoms": {"PBEsol": 0.75, "r²SCAN+rVV10": 1.35, "RPBE": 0.91}}, "agreement_on_the_sign": {"heaped less flat, for the whole cluster (positive if flat is lower)": "all 3 methods agree", "binding per atom, against lone adatoms": "all 3 methods agree"}, "structures_in_PBEsol": {"surface_cell_ang": [[10.35, 0.0], [-5.17, 8.96]], "flat": {"shape": "planar", "raised_atoms": 0, "distances_between_neighbours_ang": [2.58, 2.6, 2.61, 2.71, 2.71], "each_atom's_nearest_in_the_slab_ang": ["Ti 2.55, Ti 2.55, Ti 2.75", "Ti 2.59, Ti 2.61, Ti 2.80", "Ti 2.53, Ti 2.76, Ti 2.78", "Ti 2.58, Ti 2.62, Ti 2.78"], "heights_over_the_clean_slab's_highest_atom_but_H_ang": [2.0, 2.05, 2.08, 2.05], "largest_move_of_a_slab_atom_but_H_ang": 0.07, "bader_charge_e": -1.82, "atoms'_Hirshfeld_moments_muB": [3.4, 3.4, 3.9, 3.4], "moment_of_the_cell_muB": 10.7, "work_function_eV": 3.88, "binding_within_the_cluster_lifted_off_and_frozen_eV": 4.67, "binding_of_that_frozen_cluster_to_the_slab_eV": 10.6, "distance_to_its_periodic_image_ang": 5.7, "atoms_from_its_middle_ang": ["Mn 1.14 1.99 -0.04", "Mn -1.10 0.67 0.01", "Mn -1.17 -2.04 0.03", "Mn 1.13 -0.61 0.00"], "nearest_slab_atoms_ang": ["Ti -0.47 -0.80 -2.05", "Ti 2.06 0.68 -2.02", "Ti -0.47 2.14 -2.02", "Ti 2.08 3.64 -2.03", "Ti -0.50 -3.75 -2.03", "Ti 2.07 -2.27 -2.03", "Ti -3.03 -2.29 -2.03", "Ti -3.02 0.67 -2.03"]}, "heaped": {"shape": "three-dimensional", "raised_atoms": 1, "distances_between_neighbours_ang": [2.36, 2.36, 2.37, 2.68, 2.68, 2.68], "each_atom's_nearest_in_the_slab_ang": ["Ti 2.57, Ti 2.57, Ti 2.74", "Ti 2.57, Ti 2.57, Ti 2.74", "Ti 2.57, Ti 2.57, Ti 2.74", "Ti 4.14"], "heights_over_the_clean_slab's_highest_atom_but_H_ang": [2.01, 2.01, 2.01, 3.8], "largest_move_of_a_slab_atom_but_H_ang": 0.05, "bader_charge_e": -1.46, "atoms'_Hirshfeld_moments_muB": [3.2, 3.2, 3.2, -3.5], "moment_of_the_cell_muB": 2.0, "work_function_eV": 3.89, "binding_within_the_cluster_lifted_off_and_frozen_eV": 5.19, "binding_of_that_frozen_cluster_to_the_slab_eV": 8.75, "distance_to_its_periodic_image_ang": 8.1, "atoms_from_its_middle_ang": ["Mn 0.77 1.34 -0.45", "Mn 0.77 -1.34 -0.45", "Mn -1.55 0.00 -0.45", "Mn 0.00 0.00 1.34"], "nearest_slab_atoms_ang": ["Ti -0.85 -1.47 -2.43", "Ti 1.69 0.00 -2.43", "Ti -0.85 1.46 -2.43", "Ti 1.70 2.95 -2.46", "Ti -3.41 0.00 -2.46", "Ti 1.70 -2.95 -2.46"]}}, "lone_adatom": {"binding_against_the_free_atom_eV": {"PBEsol": 3.46, "r²SCAN+rVV10": 3.05, "RPBE": 2.72}, "in_PBEsol": {"each_atom's_nearest_in_the_slab_ang": ["Ti 2.62, Ti 2.63, Ti 2.64"], "heights_over_the_clean_slab's_highest_atom_but_H_ang": [2.0], "largest_move_of_a_slab_atom_but_H_ang": 0.04, "bader_charge_e": -0.46, "atoms'_Hirshfeld_moments_muB": [3.9], "moment_of_the_cell_muB": -1.3, "work_function_eV": 4.16}}, "free_atom's_unpaired_electrons": {"PBEsol": 5.0, "r²SCAN+rVV10": 5.0, "RPBE": 5.0}, "clean_slab_in_PBEsol": {"work_function_eV": 4.6}, "other_runs": "Those of the lone adatom, the clean slab and the other references are in this pair's record of two atoms, and each smaller cluster's in its own.", "notes_on_the_results": {"doubts": ["The program questioned the state or energy of the lone adatom in RPBE (unconfirmed_state) and the flat cluster of 3 in RPBE (unconfirmed_state).", "The clean slab is magnetic in PBEsol, r²SCAN+rVV10 and RPBE, which may be an artefact, and the energies there include whatever of that magnetism the metal quenches."]}, "run_times": ["relaxations with a learned potential, and not DFT, 5 runs (100 atoms): 1 to 14 s each on one shared H100.", "search for a cluster's structures on the learned potential PET-MAD-S v1.6.0 (100 atoms): 702 s on 8 vCPUs (Intel Xeon).", "search for a cluster's structures on the learned potential PET-OMat-S v1.0.0 (100 atoms): 726 s on 8 vCPUs (Intel Xeon).", "PBEsol points of a first look at a cluster, in the DFT code, 9 runs (100 atoms): 181 to 348 s each on 16 vCPUs (AMD EPYC, AMD EPYC 9755, Intel Xeon 6975P-C).", "PBEsol points of a first look at a cluster (first steps chosen on PET-MAD-S v1.6.0, corrected to them), in the DFT code, 6 runs (100 atoms): 260 to 808 s each on 16 vCPUs (AMD EPYC, AMD EPYC 9755, Intel Xeon).", "PBEsol points of a first look at a cluster (first steps chosen on PET-OMat-S v1.0.0, corrected to them), in the DFT code, 4 runs (100 atoms): 177 to 554 s each on 16 vCPUs (AMD EPYC, Intel Xeon).", "PBEsol points that relax a cluster (first steps chosen on PET-OMat-S v1.0.0, corrected to them), in the DFT code, 3 runs (100 atoms): 263 to 591 s each on 16 vCPUs (AMD EPYC, AMD EPYC 9755).", "PBEsol points that relax a cluster, in the DFT code, 2 runs (100 atoms): 97 to 230 s each on 16 vCPUs (AMD EPYC, Intel Xeon).", "PBEsol points that relax a cluster (first steps chosen on PET-MAD-S v1.6.0, corrected to them), in the DFT code, 3 runs (100 atoms): 295 to 327 s each on 16 vCPUs (AMD EPYC, Intel Xeon).", "PBEsol points that relax a cluster, with the search for lower states (first steps chosen on PET-OMat-S v1.0.0, corrected to them), in the DFT code, 2 runs (100 atoms): 773 to 1,148 s each on 32 vCPUs (AMD EPYC, AMD EPYC 9755).", "PBEsol points that relax a cluster, with the search for lower states (first steps chosen on PET-MAD-S v1.6.0, corrected to them), in the DFT code (100 atoms): 1,058 s on 32 vCPUs (Intel Xeon).", "r²SCAN+rVV10 points that relax a cluster, with the search for lower states (first steps chosen on PET-OMat-S v1.0.0, corrected to them), in the DFT code, 2 runs (100 atoms): 1,609 to 1,672 s each on 32 vCPUs (AMD EPYC, AMD EPYC 9755).", "RPBE points that relax a cluster, with the search for lower states (first steps chosen on PET-OMat-S v1.0.0, corrected to them), in the DFT code, 2 runs (100 atoms): 674 to 977 s each on 32 vCPUs (AMD EPYC 9755, Intel Xeon).", "PBEsol single points of a cluster lifted off its slab, with the search for lower states, in the DFT code, 2 runs (4 atoms): 40 to 45 s each on 8 vCPUs (AMD EPYC 9755)."]}